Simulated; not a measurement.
{"material": "Fd-3m Si(110) on I-42d AgAlS₂(110)", "family": "junctions of semiconductors and insulators", "design": {"substrate": "AgAlS2", "film": "Si", "fit": 1}, "method": "One abrupt interface between two stoichiometric slabs in vacuum, at 0 K, with the film strained to the substrate. Indices are on the axes of each space group's standard setting. Each crystal was relaxed beforehand in r²SCAN+rVV10 in VASP. The learned potential PET-MAD ranked its faces and endings, and with D3 chose the arrangement, and but for magnetic metals and some other magnets set the film's thinning and inner displacements and each slab's far face, which DFT holds as they are. r²SCAN+rVV10 in our DFT code (PAW, 480 eV, dipole correction) relaxed up to 6 Å on each side of the interface, and the same atoms of each slab alone, for up to three pairs of endings. The values are those of the pair with the highest work of separation less the cost of its two cuts, which is the potential's less what the bare slabs gain in DFT. Band edges are those of the unstrained bulk crystals in HSE06, plus any spin–orbit shift from r²SCAN in VASP, lined up by the atoms' potentials in each slab's middle, and followed to the interface along any field there.", "check_against_measurements": {"summary": "The valence offsets were compared with published measurements on 103 pairs, whatever face was measured, and the conduction offsets on 40, many of them derived from measured gaps. They were 0.91 and 0.93 eV off (root mean square). Half of the valence offsets were within 0.38 eV, but 19 missed by over 1 eV, and the worst by 3.9 eV. Sorted afterwards, those with a face that is said to be made neutral by a partly filled plane, or with a warning of a field, did no better than predicting no change, and those with a gap of over 6 eV were about 1.2 eV off. The work and the dipole are unchecked. About a fifth of the library was added after this comparison: most of its magnets, ordered alloys and semimetals, every crystal of over 24 atoms, and those with Pr, Nd or a noble gas.", "properties": {"valence offset": {"bar": "missed, with a mean error in a change of 0.92 eV, against a bar of 0.35 and 1.76 for predicting no change", "least_change_taken_as_resolved": "0.95 eV"}, "conduction offset": {"bar": "missed, with a mean error in a change of 0.70 eV, against a bar of 0.35 and 1.42 for predicting no change", "least_change_taken_as_resolved": "0.95 eV"}}}, "known_limit": "Our DFT code often warns that a k-mesh, which is shifted off Γ, lacks the crystal's symmetry. For 107 bulk crystals with that warning, the HSE06 gaps were within 0.1 eV of VASP's. Its effect on the slabs is untested.", "warnings": ["Nothing tests how far the two crystals would react in time, or whether this interface could be grown. Other faces, endings or oxygen contents can give very different values."], "caution": "Some of these results are doubtful; see the notes after them.", "substrate": {"formula": "AgAlS2", "space_group": "I-42d", "lattice_lengths_A": [5.707, 5.707, 10.278], "face": "(110)", "cells_in_the_ending": 1, "outer_planes_before_relaxing": "AgAlS, S at 0.4 Å, AgAlS at 2.1 Å, S at 2.4 Å", "on_the_relaxed_bare_face": "each element's outermost atom lies at a depth of 0.0 Å for S, 1.0 Å for Ag and 1.0 Å for Al", "hse06_gap_eV": 3.19, "r2scan_rvv10_gap_without_spin_orbit_coupling_eV": 2.51, "spin_orbit_coupling_included": true, "bare_ionisation_energy_eV": 6.93, "bare_electron_affinity_eV": 3.74}, "film": {"formula": "Si", "space_group": "Fd-3m", "lattice_lengths_A": [5.431, 5.431, 5.431], "face": "(110)", "cells_in_the_ending": 1, "outer_planes_before_relaxing": "Si₂, Si₂ at 1.9 Å", "note": "The lattice lengths are the unstrained crystal's, and the bare levels the strained film's.", "hse06_gap_eV": 1.12, "r2scan_rvv10_gap_without_spin_orbit_coupling_eV": 0.72, "spin_orbit_coupling_included": false, "bare_ionisation_energy_eV": 5.52, "bare_electron_affinity_eV": 4.4}, "fit": "4 cells of Si(110) on 2 of AgAlS₂(110), with [1-12] along [1-11], in 83.0 Å² and 176 atoms; the film is strained by +3.8% and −4.2% in the plane and +0.9% along its normal", "values": {"valence_offset_eV": 1.73, "conduction_offset_eV": -0.34, "work_of_separation_J_per_m2": 1.48, "shortest_distance_across_A": 2.17, "interface_dipole_eV": 0.32, "alignment": "straddling (type I), with the lower conduction edge in Si and the higher valence edge in Si"}, "standard_errors": {}, "definitions": {"valence_offset_eV": "The film's valence edge less the substrate's.", "conduction_offset_eV": "The film's conduction edge less the substrate's.", "work_of_separation_J_per_m2": "The energy to part the interface into two relaxed slabs, with the film still strained.", "shortest_distance_across_A": "The shortest distance between an atom of the substrate and one of the film.", "interface_dipole_eV": "How far joining raises the film's levels against the substrate's, from where a common vacuum level puts them."}, "search": ["the learned potential PET-MAD, with D3's dispersion, relaxed 32 placings, and has a work of separation of 1.45 J/m² for this one", "AgAlS₂ ends, before relaxing and in one cell of its face, in AgAlS, S at 0.4 Å, AgAlS at 2.1 Å, S at 2.4 Å", "Si ends, before relaxing and in one cell of its face, in Si₂, Si₂ at 1.9 Å", "the far face of Si, away from the interface, is capped with hydrogen, which the count of atoms includes"], "other_endings": [], "bonding": "shortest distance across 2.17 Å (Si–S, the film's atom first); contacts within 1.17 times their covalent radii and 0.7 Å of both atoms' shortest: Si–S 4.8 per nm² at 2.17–2.34 Å, Si–Ag 2.4 per nm² at 2.38–2.39 Å, Si–Al 2.4 per nm² at 2.42–2.45 Å", "structure": {"cell_A": [[6.534, 0.0, 0.0], [-3.098, 12.696, 0.0], [0.0, 0.0, 56.0]], "symbols": "S Ag Al S S Ag Al S S Ag Al S S Ag Al S S Ag Al S S Ag Al S S Ag Al S S Ag Al S S Ag Al S S Ag Al S S Ag Al S S Ag Al S S Ag Al S S Ag Al S S Ag Al S S Ag Al S S Ag Al S S Ag Al S Si Si Si Si Si Si Si Si Si Si Si Si Si Si Si Si Si Si Si Si Si Si Si Si H H Si Si Si Si Si Si Si Si Si Si Si Si Si Si Si Si Si Si Si Si Si Si Si Si H H Si Si Si Si Si Si Si Si Si Si Si Si Si Si Si Si Si Si Si Si Si Si Si Si H H Si Si Si Si Si Si Si Si Si Si Si Si Si Si Si Si Si Si Si Si Si Si Si Si H H", "substrate_atoms": 72, "positions_from_the_learned_potential_A": [[4.64, 3.83, 7.42], [-2.85, 12.34, 8.4], [2.97, 3.0, 8.46], [2.46, 0.88, 8.08], [1.52, 4.04, 9.8], [5.51, 3.28, 9.72], [1.73, 6.29, 9.94], [5.39, 0.72, 10.19], [2.16, 0.62, 11.8], [2.5, 3.14, 11.99], [0.01, 0.0, 11.98], [4.87, 4.1, 12.12], [5.63, 0.93, 13.81], [1.72, 6.35, 13.99], [5.76, 3.17, 13.99], [1.37, 3.83, 14.17], [4.64, 3.83, 15.83], [0.0, 0.0, 16.01], [2.49, 3.17, 16.01], [2.37, 0.93, 16.19], [1.59, 4.11, 17.85], [-0.77, 3.17, 18.03], [1.72, 6.35, 18.03], [5.41, 0.65, 18.2], [2.19, 0.63, 19.9], [2.51, 3.15, 19.97], [-3.06, 12.7, 20.01], [4.83, 4.11, 20.3], [5.64, 0.94, 21.83], [0.31, 12.37, 21.88], [5.7, 3.18, 22.16], [1.34, 3.71, 22.18], [4.45, 3.95, 24.0], [0.47, 0.69, 23.87], [2.27, 2.92, 24.07], [3.09, 0.78, 24.25], [3.09, 10.18, 7.42], [-1.3, 5.99, 8.4], [1.42, 9.35, 8.46], [0.91, 7.22, 8.08], [-0.03, 10.39, 9.8], [3.97, 9.62, 9.72], [0.18, 12.64, 9.94], [3.84, 7.07, 10.19], [0.61, 6.97, 11.8], [0.96, 9.49, 11.99], [-1.54, 6.35, 11.98], [3.32, 10.44, 12.12], [4.08, 7.28, 13.81], [0.17, 12.7, 13.99], [4.21, 9.52, 13.99], [-0.18, 10.18, 14.17], [3.09, 10.18, 15.83], [-1.55, 6.35, 16.01], [0.94, 9.52, 16.01], [0.82, 7.28, 16.19], [0.04, 10.46, 17.85], [-2.32, 9.52, 18.03], [0.17, 12.7, 18.03], [3.87, 7.0, 18.2], [0.61, 6.99, 19.89], [0.98, 9.53, 20.0], [-1.54, 6.35, 20.02], [3.33, 10.46, 20.28], [3.98, 7.28, 21.79], [1.49, 6.22, 22.13], [4.18, 9.49, 22.14], [-0.16, 9.95, 22.27], [2.94, 10.46, 23.89], [4.64, 6.66, 24.13], [0.87, 9.39, 24.23], [1.94, 7.36, 24.33], [4.85, 6.54, 47.4], [2.63, 7.35, 47.4], [-0.83, 9.72, 45.47], [-0.64, 7.35, 45.47], [4.84, 6.54, 43.54], [2.62, 7.35, 43.54], [-0.83, 9.71, 41.6], [-0.64, 7.35, 41.6], [4.84, 6.54, 39.67], [2.62, 7.35, 39.67], [-0.83, 9.71, 37.73], [-0.64, 7.35, 37.73], [4.84, 6.54, 35.79], [2.62, 7.35, 35.79], [-0.83, 9.71, 33.85], [-0.64, 7.35, 33.85], [4.84, 6.54, 31.92], [2.62, 7.35, 31.92], [-0.8, 9.72, 29.98], [-0.66, 7.37, 30.01], [4.78, 6.55, 28.13], [2.57, 7.32, 28.04], [-0.67, 9.64, 26.12], [-0.84, 7.26, 26.17], [-0.96, 7.08, 48.58], [1.9, 6.81, 48.58], [2.44, 9.71, 47.4], [0.22, 10.53, 47.4], [6.4, 0.19, 45.47], [3.48, 10.52, 45.47], [2.44, 9.71, 43.54], [0.22, 10.53, 43.54], [6.39, 0.19, 41.6], [3.48, 10.52, 41.6], [2.44, 9.71, 39.67], [0.22, 10.52, 39.67], [6.39, 0.19, 37.73], [3.48, 10.52, 37.73], [2.44, 9.71, 35.79], [0.22, 10.52, 35.79], [6.39, 0.19, 33.85], [3.48, 10.52, 33.85], [2.44, 9.71, 31.92], [0.22, 10.52, 31.92], [6.37, 0.17, 30.01], [3.49, 10.5, 29.94], [2.49, 9.7, 27.93], [0.27, 10.52, 28.04], [6.36, 0.26, 26.14], [3.68, 10.62, 26.04], [3.17, 10.26, 48.58], [-0.51, 9.98, 48.58], [3.13, 0.19, 47.4], [0.91, 1.0, 47.4], [3.99, 3.37, 45.47], [4.17, 1.0, 45.47], [3.13, 0.19, 43.54], [0.91, 1.0, 43.54], [3.99, 3.37, 41.6], [4.17, 1.0, 41.6], [3.13, 0.19, 39.67], [0.91, 1.0, 39.67], [3.99, 3.37, 37.73], [4.17, 1.0, 37.73], [3.13, 0.19, 35.79], [0.91, 1.0, 35.79], [3.99, 3.37, 33.85], [4.17, 1.0, 33.85], [3.13, 0.19, 31.92], [0.91, 1.0, 31.92], [4.01, 3.35, 29.97], [4.16, 0.99, 29.97], [3.06, 0.18, 28.05], [0.85, 1.0, 28.08], [4.06, 3.41, 26.23], [4.14, 1.04, 26.16], [3.86, 0.74, 48.58], [0.18, 0.46, 48.58], [0.72, 3.36, 47.4], [5.04, 4.18, 47.4], [1.58, 6.54, 45.47], [1.77, 4.18, 45.47], [0.72, 3.36, 43.54], [5.03, 4.18, 43.54], [1.58, 6.54, 41.6], [1.77, 4.17, 41.6], [0.72, 3.37, 39.67], [5.03, 4.17, 39.67], [1.58, 6.54, 37.73], [1.77, 4.17, 37.73], [0.72, 3.37, 35.79], [5.03, 4.17, 35.79], [1.58, 6.54, 33.85], [1.77, 4.17, 33.85], [0.72, 3.37, 31.92], [5.03, 4.17, 31.92], [1.55, 6.55, 29.99], [1.8, 4.19, 30.01], [0.79, 3.35, 28.08], [5.14, 4.23, 28.1], [1.35, 6.47, 26.2], [1.8, 4.12, 26.13], [1.45, 3.91, 48.58], [4.31, 3.63, 48.58]], "relaxed_positions_A": [[4.64, 3.83, 7.42], [-2.85, 12.34, 8.4], [2.97, 3.0, 8.46], [2.46, 0.88, 8.08], [1.52, 4.04, 9.8], [5.51, 3.28, 9.72], [1.73, 6.29, 9.94], [5.39, 0.72, 10.19], [2.16, 0.62, 11.8], [2.5, 3.14, 11.99], [0.01, 0.0, 11.98], [4.87, 4.1, 12.12], [5.63, 0.93, 13.81], [1.72, 6.35, 13.99], [5.76, 3.17, 13.99], [1.37, 3.83, 14.17], [4.64, 3.83, 15.83], [0.0, 0.0, 16.01], [2.49, 3.17, 16.01], [2.37, 0.93, 16.19], [1.59, 4.11, 17.85], [-0.77, 3.17, 18.03], [1.72, 6.35, 18.03], [5.41, 0.65, 18.2], [2.18, 0.64, 19.89], [2.48, 3.18, 20.03], [-3.06, 12.69, 20.01], [4.82, 4.12, 20.28], [5.55, 0.95, 21.76], [0.22, 12.39, 21.94], [5.66, 3.18, 22.17], [1.29, 3.7, 22.22], [4.39, 3.93, 23.98], [0.3, 0.7, 23.82], [2.19, 2.84, 24.12], [3.07, 0.72, 24.33], [3.09, 10.18, 7.42], [-1.3, 5.99, 8.4], [1.42, 9.35, 8.46], [0.91, 7.22, 8.08], [-0.03, 10.39, 9.8], [3.97, 9.62, 9.72], [0.18, 12.64, 9.94], [3.84, 7.07, 10.19], [0.61, 6.97, 11.8], [0.96, 9.49, 11.99], [-1.54, 6.35, 11.98], [3.32, 10.44, 12.12], [4.08, 7.28, 13.81], [0.17, 12.7, 13.99], [4.21, 9.52, 13.99], [-0.18, 10.18, 14.17], [3.09, 10.18, 15.83], [-1.55, 6.35, 16.01], [0.94, 9.52, 16.01], [0.82, 7.28, 16.19], [0.04, 10.46, 17.85], [-2.32, 9.52, 18.03], [0.17, 12.7, 18.03], [3.87, 7.0, 18.2], [0.61, 6.98, 19.89], [0.99, 9.52, 20.02], [-1.55, 6.36, 20.04], [3.35, 10.46, 20.28], [3.97, 7.28, 21.8], [1.42, 6.23, 22.2], [4.2, 9.48, 22.16], [-0.14, 9.94, 22.28], [2.96, 10.49, 23.87], [4.71, 6.61, 24.11], [0.9, 9.4, 24.23], [1.98, 7.38, 24.35], [4.88, 6.55, 47.42], [2.66, 7.36, 47.42], [-0.8, 9.73, 45.49], [-0.61, 7.36, 45.49], [4.87, 6.55, 43.56], [2.66, 7.36, 43.56], [-0.8, 9.73, 41.62], [-0.61, 7.36, 41.62], [4.87, 6.55, 39.69], [2.65, 7.36, 39.69], [-0.8, 9.73, 37.75], [-0.61, 7.36, 37.75], [4.87, 6.55, 35.81], [2.65, 7.36, 35.81], [-0.8, 9.73, 33.87], [-0.61, 7.36, 33.87], [4.87, 6.55, 31.94], [2.65, 7.36, 31.94], [-0.77, 9.74, 29.99], [-0.64, 7.38, 30.03], [4.8, 6.57, 28.14], [2.58, 7.33, 28.04], [-0.64, 9.64, 26.13], [-0.82, 7.27, 26.17], [-0.93, 7.1, 48.6], [1.93, 6.82, 48.6], [2.47, 9.72, 47.42], [0.25, 10.54, 47.42], [6.43, 0.21, 45.49], [3.51, 10.54, 45.49], [2.47, 9.72, 43.56], [0.25, 10.54, 43.56], [6.42, 0.2, 41.62], [3.51, 10.53, 41.62], [2.47, 9.73, 39.69], [0.25, 10.53, 39.69], [6.42, 0.2, 37.75], [3.51, 10.53, 37.75], [2.47, 9.73, 35.81], [0.25, 10.53, 35.81], [6.42, 0.2, 33.87], [3.51, 10.53, 33.87], [2.47, 9.73, 31.94], [0.25, 10.53, 31.94], [6.4, 0.18, 30.02], [3.52, 10.51, 29.94], [2.51, 9.71, 27.93], [0.29, 10.54, 28.05], [6.43, 0.3, 26.13], [3.73, 10.64, 26.05], [3.2, 10.27, 48.6], [-0.48, 9.99, 48.6], [3.16, 0.2, 47.42], [0.94, 1.02, 47.42], [4.02, 3.38, 45.49], [4.2, 1.01, 45.49], [3.16, 0.2, 43.56], [0.94, 1.02, 43.56], [4.02, 3.38, 41.62], [4.2, 1.01, 41.62], [3.16, 0.2, 39.69], [0.94, 1.01, 39.69], [4.02, 3.38, 37.75], [4.2, 1.01, 37.75], [3.16, 0.2, 35.81], [0.94, 1.01, 35.81], [4.02, 3.38, 33.87], [4.2, 1.01, 33.87], [3.16, 0.2, 31.94], [0.94, 1.01, 31.94], [4.04, 3.37, 29.99], [4.19, 1.01, 30.0], [3.1, 0.2, 28.08], [0.89, 1.01, 28.11], [4.08, 3.4, 26.24], [4.2, 1.04, 26.19], [3.89, 0.75, 48.6], [0.21, 0.47, 48.6], [0.75, 3.38, 47.42], [5.07, 4.19, 47.42], [1.61, 6.55, 45.49], [1.8, 4.19, 45.49], [0.75, 3.38, 43.56], [5.06, 4.19, 43.56], [1.61, 6.55, 41.62], [1.8, 4.19, 41.62], [0.75, 3.38, 39.69], [5.06, 4.19, 39.69], [1.61, 6.55, 37.75], [1.8, 4.19, 37.75], [0.75, 3.38, 35.81], [5.06, 4.19, 35.81], [1.61, 6.55, 33.87], [1.8, 4.19, 33.87], [0.75, 3.38, 31.94], [5.06, 4.19, 31.94], [1.58, 6.57, 30.01], [1.83, 4.21, 30.03], [0.82, 3.37, 28.11], [5.17, 4.25, 28.11], [1.38, 6.46, 26.21], [1.82, 4.12, 26.14], [1.48, 3.92, 48.6], [4.34, 3.64, 48.6]], "largest_force_eV_per_A": 0.028}, "notes_on_the_results": {"warnings": ["Alone, the slab of Si has states deep in its gap, as a face that isn't fully reconstructed does. Its bare levels, the dipole and the work may therefore be far from a real surface's, and so may the line-up where the crystals hardly bond."]}, "run_times": ["structure search with the learned potential PET-MAD and D3 (176 atoms): 397 s on 16 vCPUs (AMD EPYC).", "r²SCAN+rVV10 potentials and edges of a bulk crystal in our DFT code, 2 runs (2 to 8 atoms): 5 s each on 16 vCPUs (AMD EPYC, Intel Xeon).", "HSE06 band edges of a bulk crystal in our DFT code, 2 runs (2 to 8 atoms): 6 to 9 s each on 16 vCPUs (AMD EPYC, Intel Xeon).", "r²SCAN+rVV10 relaxation of a slab in our DFT code, 3 runs (72 to 176 atoms): 77 to 798 s each on 16 vCPUs (AMD EPYC, Intel Xeon).", "r²SCAN+rVV10 single point of a slab in our DFT code, 3 runs (72 to 176 atoms): 42 to 150 s each on 16 vCPUs (AMD EPYC, Intel Xeon)."]}